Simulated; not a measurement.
{"reaction": "Rh(acac) + N2O → RhO(acac) + N2", "what": "Oxidation in the gas: N2O gives its O to the metal.", "abbreviations": {"acac": "acetylacetonate, C5H7O2"}, "about": "One reaction of two uncharged molecules in the gas. The first is a precursor for atomic layer or chemical vapour deposition, a fragment of one or the product of its earlier exchanges, and the other a co-reactant, etchant, by-product or radical that it may meet. Such reactions run where doses overlap, and are only analogues of those on a surface. The reaction was listed by rule, so the same pair may react faster in another way, and its molecules may never have been made. Each is taken as a monomer, though some, such as BH3 and many of Al's, dimerise. Formulas show which atoms are joined, and no multiple bonds.", "method": {"program": "PySCF 2.15.1, in Gaussian basis sets with density fitting. Elements beyond Kr have scalar-relativistic core potentials, and lighter ones no relativity.", "search": "The learned potential OrbMol-v2 searched each molecule's shapes, conformers and spins. It sought the path from random guesses with the bonds half made, and by drawing the free molecules together, and followed each saddle down on both sides. Isomers of one complex are taken to interconvert freely.", "structures": "The lowest few forms of each molecule and the lowest path's saddles were relaxed in ωB97X-D3(BJ), in def2-TZVP with def2-SVP on C and H. So were that path's intermediates, and the reactants' complex and the deepest one where the potential binds them by over 34 kJ/mol, in one whole spin. That functional also gave the harmonic vibrations (by finite differences), the dipoles, the Mayer bond orders and the Hirshfeld charges, whose free atoms are spherical, spin-restricted Hartree–Fock ones.", "energies": "Single points on those structures in def2-TZVPD, with no counterpoise correction. ωB97M-V is the main method, and each molecule has the spin that is lowest in it. Open shells are unrestricted, and so is a singlet saddle, pair's complex or molecule with a partly filled d shell, where ωB97X-D3(BJ) finds that lower. Those states were tested for stability only in that functional, from which the others start. The d⁰ molecules of Cr, Ru and Os were tested too, unless a doubt says otherwise, but are taken as open shells only where all four functionals prefer that by 8 kJ/mol or more, since exact exchange favours it. Other singlet molecules are restricted and untested. r²SCAN has no exact exchange, and usually puts barriers too low. Spin–orbit coupling is left out, but for the levels of free O, OH and halogen atoms, which are from separate first-order PBE0 runs in our DFT code.", "thermal_terms": "Ideal gases at 1 bar, of rigid rotors with unscaled harmonic vibrations, each in one conformer. The entropy of modes under about 100 cm⁻¹ is damped by Grimme's formula. All the methods share these terms.", "rates": "Transition-state theory from the free reactants over each saddle, with Eckart's tunnelling. That is in series with their meeting, as hard spheres 5 Å across, and with the products' parting, by detailed balance with such a meeting (or for a single product, with its falling apart at kT/h). They're forward rates, in the limit of high pressure, with any complex in a steady state. An error of 10 kJ/mol changes one eightfold at 300 °C. The shared entropies' error can be tenfold too, and isn't in the spread."}, "known_errors": ["Against measurements on small molecules, ωB97M-V missed three of our five marks. Its reaction enthalpies are off by 7 kJ/mol on average (8%) in 27 cases with no transition metal, which passed, and by 20 (24%) in 14 with one, which missed. Its 16 rates of abstraction are off threefold on average, which passed. Its 12 other rates are off twentyfold, and their changes between like cases by 106%, which missed. The worst are its only two of transition metals: Ti(NMe2)4 with NH3 is ten million times too slow, for no known reason, and Fe(CO)4 with H2, which changes spin, 20,000 times too fast. Its 20 activation energies are off by 7 kJ/mol (42%), which missed. In that order CCSD(T), which lacks that Ti case, is off by 6%, 16%, elevenfold, eightfold and 21%. Four more cases have no calculated rate. Nearly all the rates are of silanes and germanes, and none is of Mo, W, Ru, Rh or Ir, nor of an exchange between centres, a silylation, an addition to an oxo or a transfer of O.", "In 47 random cases with a rate, most of them small, a separate search from other random starts gave one over ten times higher in 1 (2%), by 300,000 times, and over ten times lower in 2.", "DFT refines only the potential's lowest saddle for a stage, unless that fails. "], "molecules": {"Rh(acac)": {"spin": "triplet", "other_spins_over_it_kJ_mol": {"singlet, as one determinant that mixes spins (⟨S²⟩ is 0.48 in ωB97M-V), so the pure spin's gap can be twice this": {"ωB97M-V": 2.5, "PW6B95-D3(BJ)": -4.1, "PBE0-D3(BJ)": 1.7, "r²SCAN-D4": -6.0}}, "charges_e": ["Rh +0.36"], "dipole_D": 0.15, "symmetry_number": 2}, "N2O": {"spin": "singlet", "reacting_bonds": ["N–O 1.18 Å, order 1.74"], "charges_e": ["N +0.22"], "dipole_D": 0.16, "symmetry_number": 1}, "RhO(acac)": {"spin": "triplet", "other_spins_over_it_kJ_mol": {"singlet, as one determinant that mixes spins (⟨S²⟩ is 1.01 in ωB97M-V), so the pure spin's gap can be twice this": {"ωB97M-V": 28.7, "PW6B95-D3(BJ)": 24.8, "PBE0-D3(BJ)": 24.0, "r²SCAN-D4": 22.5}}, "reacting_bonds": ["Rh–O 1.69 Å, order 1.81"], "charges_e": ["Rh +0.52"], "dipole_D": 5.0, "symmetry_number": 1}, "N2": {"spin": "singlet", "dipole_D": 0.0, "symmetry_number": 2}}, "reaction_enthalpy_at_298_K_kJ_mol": {"ωB97M-V": -213.3, "PW6B95-D3(BJ)": -209.0, "PBE0-D3(BJ)": -196.2, "r²SCAN-D4": -243.9, "range": "47.7 kJ/mol, 22% of their mean size", "signs": "agree"}, "of_which_zero_point_kJ_mol": -6.2, "reaction_entropy_at_298_K_J_mol_K": -1.4, "ωB97M-V_reaction_free_energy_at_1_bar_kJ_mol": {"100 °C": -212.6, "200 °C": -212.5, "300 °C": -212.4, "400 °C": -212.3}, "paths": [{"whole_spin": "triplet", "tries": 776, "path": "The lowest that one search found. A lower one may exist.", "another_search": "Those tries were in two searches, and the other's path is 3.1 powers of ten slower at 300 °C in ωB97M-V.", "stages": [{"imaginary_mode_cm-1": "450i", "enthalpy_over_the_free_reactants_at_298_K_kJ_mol": {"ωB97M-V": 13.6, "PW6B95-D3(BJ)": 4.6, "PBE0-D3(BJ)": 0.3, "r²SCAN-D4": -34.5, "range": "48.1 kJ/mol, 363% of their mean size", "signs": "differ"}, "of_which_zero_point_kJ_mol": -1.6, "entropy_at_298_K_J_mol_K": -150.9, "parting": ["N–O 1.24 Å, order 1.20"], "forming": ["Rh–O 2.14 Å, order 0.34"], "other_bonds_between_the_two": ["Rh–N 3.24 Å, order 0.15", "Rh–N 2.31 Å, order 0.29"], "charge_on_the_first_reactants_atoms_e": 0.09, "spin_on_them": 1.66, "structure_Å": "Rh 0.00 0.00 0.00; C 1.70 1.08 3.86; H 2.69 1.40 3.52; H 1.35 1.77 4.65; H 1.80 0.07 4.28; C 0.75 1.04 2.68; O 1.11 0.26 1.75; C -0.41 1.84 2.71; H -0.55 2.46 3.60; C -1.40 1.94 1.71; C -2.57 2.86 1.93; H -3.50 2.28 1.88; H -2.52 3.38 2.90; H -2.60 3.60 1.12; O -1.42 1.31 0.60; N -0.29 -1.47 -2.88; N 0.27 -1.28 -1.91; O 1.19 -1.42 -1.08"}], "lowest_complexes_found": [{"what": "the products' complex", "enthalpy_over_the_free_reactants_at_298_K_kJ_mol": {"ωB97M-V": -265.0, "PW6B95-D3(BJ)": -266.7, "PBE0-D3(BJ)": -261.8, "r²SCAN-D4": -326.4, "range": "64.6 kJ/mol, 23% of their mean size", "signs": "agree"}, "entropy_at_298_K_J_mol_K": -147.5, "parting": ["N–O 2.68 Å, order 0.00"], "forming": ["Rh–O 1.73 Å, order 1.66"], "other_bonds_between_the_two": ["Rh–N 2.04 Å, order 0.44"], "charge_on_the_first_reactants_atoms_e": 0.2, "spin_on_them": 1.03}, {"what": "the reactants' complex", "enthalpy_over_the_free_reactants_at_298_K_kJ_mol": {"ωB97M-V": -61.1, "PW6B95-D3(BJ)": -71.7, "PBE0-D3(BJ)": -79.6, "r²SCAN-D4": -102.8, "range": "41.7 kJ/mol, 53% of their mean size", "signs": "agree"}, "entropy_at_298_K_J_mol_K": -140.7, "parting": ["N–O 1.18 Å, order 1.83"], "forming": ["Rh–O 4.33 Å, order 0.04"], "other_bonds_between_the_two": ["Rh–N 2.04 Å, order 0.35"], "charge_on_the_first_reactants_atoms_e": -0.04, "spin_on_them": 1.98}]}], "rates": {"°C": [100, 200, 300, 400], "log10_rate_constant_cm3_per_molecule_and_s": {"ωB97M-V": [-16.2, -15.7, -15.4, -15.1], "PW6B95-D3(BJ)": [-15.0, -14.7, -14.6, -14.4], "PBE0-D3(BJ)": [-14.4, -14.3, -14.2, -14.1], "r²SCAN-D4": [-9.8, -10.5, -11.0, -11.4], "range": [6.4, 5.2, 4.4, 3.7]}, "ωB97M-V_log10_chance_per_collision": [-6.8, -6.3, -6.0, -5.8], "ωB97M-V_limited_at_300_°C_by": "a saddle", "ωB97M-V_tunnelling_factor_at_the_highest_saddle": [1.1, 1.1, 1.1, 1.0]}, "doubts": ["N2O's saddles are easily missed. In 49 such reactions of carbonyls, half as many tries again raised three rates (6%) by two to six powers of ten, so a far faster path may exist.", "Some of these results are doubtful; see the notes after them."], "notes_on_the_results": {"doubts": ["Rh(acac) is lower as a singlet in PW6B95-D3(BJ) (4 kJ/mol) and r²SCAN-D4 (6 kJ/mol), but every method's values are for the triplet.", "DFT didn't confirm the potential's lowest saddle for a stage of the triplet path, so the one given is from its next, which was up to 39 kJ/mol higher."]}, "run_times": ["search over shapes, conformers and spins, with the learned potential OrbMol-v2, 4 runs (2 to 16 atoms): 12 to 148 s each on 4 vCPUs (AMD EPYC, Intel Xeon).", "ωB97X-D3(BJ) relaxations and vibrations, and single points in four functionals, in PySCF, 2 runs (15 to 16 atoms): 2,084 to 3,161 s each on 8 vCPUs (AMD EPYC).", "ωB97X-D3(BJ) relaxations and vibrations, and single points in four functionals, in PySCF, 2 runs (2 to 3 atoms): 9 to 39 s each on 4 vCPUs (AMD EPYC).", "search for a reaction's path, with the learned potential OrbMol-v2, 3 runs (18 atoms): 888 to 1,653 s each on 16 vCPUs (AMD EPYC, Intel Xeon).", "ωB97X-D3(BJ) saddle search and vibrations, and single points in four functionals, in PySCF, 2 runs (18 atoms): 3,627 to 13,507 s each on 16 vCPUs (AMD EPYC).", "ωB97X-D3(BJ) relaxation of a complex, its vibrations, and single points in four functionals, in PySCF, 4 runs (18 atoms): 2,245 to 3,563 s each on 16 vCPUs (AMD EPYC)."]}